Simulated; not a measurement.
{"formula": "Pb2OsO5", "space_group": "Immm", "property": "plasma frequency and Fermi velocity", "method": {"name": "r²SCAN", "program": "The DFT code and BoltzTraP2 26.3.1", "known_error": "In our tests on 28 metals, its plasma frequencies missed the measured ones by 13% in the median and were mostly too high, most of all in the magnets Fe and FeSn, at 1.7 and 2.6 times the measured."}, "notes": ["BoltzTraP2 interpolated the bands from 728 irreducible k-points. The sums over the Fermi surface are at 300 K, without spin–orbit coupling, averaged over magnetic domains. The plasma frequency is Drude's, unscreened. All electrons are taken to have one mean free path λ, which isn't calculated. Correlations that make electrons heavier are left out.", "These are the figures of the magnetic order that is given, and can change much with that order.", "The remaining notes are on the crystal's structure and ground state.", "Without a U, r²SCAN can turn an insulating oxide or halide with moments into a metal.", "The magnetic orders were compared without spin–orbit coupling, which is strong on Os, and can change which is lowest.", "r²SCAN can give a metal moments that are too large, or that the real one lacks, and can choose the wrong order."], "structure": {"cell": {"a": 3.818, "b": 5.825, "c": 10.287}, "sites": [["Pb", "4i", 0, 0, 0.331], ["Os", "2a", 0, 0, 0], ["O", "2b", 0, 0.5, 0.5], ["O", "8l", 0, 0.227, 0.1369]], "relaxed_in": "r²SCAN", "starting_structure": "a guess, made by putting other elements into another crystal's structure, and relaxing or resizing it with learned potentials"}, "values": {"plasma_frequency_eV": 2.35, "rms_fermi_velocity_1e5_m_per_s": 2.77, "resistivity_times_mean_free_path_1e-16_ohm_m2": 27.3, "lowest_plasma_frequency_eV": 1.31, "highest_plasma_frequency_eV": 2.8, "resistivity_times_mean_free_path_along_best_axis_1e-16_ohm_m2": 19.3, "resistivity_times_mean_free_path_along_worst_axis_1e-16_ohm_m2": 69.1}, "ground_state": {"method": "r²SCAN", "program": "dft", "energy_above_hull_meV_per_atom": 0, "magnetic_order": "antiferromagnetic"}, "notes_on_the_results": {"notes": ["The plasma frequency is 2.80 eV along c, 2.64 along a and 1.31 along b, with a root mean square of 2.35. On their own k-mesh, these sums have 0.39 states per eV and atom at the Fermi level.", "The resistivity times λ is 19.3 × 10⁻¹⁶ Ω m² along a, 23.0 along c and 69.1 along b, with a harmonic mean of 27.3."]}, "run_times": {"this_property": ["r²SCAN single point with band energies, 5 runs (16 atoms, 448 k-points, spin-polarised): from 38 s (bands at 114 k-points) to 2.4 min (bands at 728 k-points) on 16 vCPUs (Intel Xeon), summing to 6.0 min.", "BoltzTraP2, band interpolation and Boltzmann transport, 3 runs (16 atoms, 10 bands): from 4 s (114 irreducible k-points) to 4 s (728 irreducible k-points) on 4 vCPUs (AMD EPYC), summing to 12 s.", "Together these used 97 vCPU-minutes."]}}